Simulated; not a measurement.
{"formula": "Sc2Mn3", "space_group": "Cmce", "property": "plasma frequency and Fermi velocity", "method": {"name": "r²SCAN", "program": "The DFT code and BoltzTraP2 26.3.1", "known_error": "In our tests on 28 metals, its plasma frequencies missed the measured ones by 13% in the median and were mostly too high, most of all in the magnets Fe and FeSn, at 1.7 and 2.6 times the measured."}, "notes": ["BoltzTraP2 interpolated the bands from 693 irreducible k-points. The sums over the Fermi surface are at 300 K, without spin–orbit coupling. The plasma frequency is Drude's, unscreened. All electrons are taken to have one mean free path λ, which isn't calculated. Correlations that make electrons heavier are left out.", "These are the figures of the magnetic order that is given, and can change much with that order.", "The remaining notes are on the crystal's structure and ground state.", "r²SCAN can give a metal moments that are too large, or that the real one lacks, and can choose the wrong order.", "r²SCAN's large moments on Mn made several metals' volumes over 5% too large in our tests."], "structure": {"cell": {"a": 5.444, "b": 9.336, "c": 7.208}, "sites": [["Sc", "8f", 0, 0.1615, 0.402], ["Mn", "4a", 0, 0, 0], ["Mn", "8e", 0.25, 0.4085, 0.25]], "relaxed_in": "r²SCAN", "starting_structure": "a guess, made by putting other elements into a known structure and scaling its cell"}, "values": {"plasma_frequency_eV": 1.71, "rms_fermi_velocity_1e5_m_per_s": 1.48, "resistivity_times_mean_free_path_1e-16_ohm_m2": 26.8, "lowest_plasma_frequency_eV": 1.46, "highest_plasma_frequency_eV": 2.08, "resistivity_times_mean_free_path_along_best_axis_1e-16_ohm_m2": 18.7, "resistivity_times_mean_free_path_along_worst_axis_1e-16_ohm_m2": 37.1}, "ground_state": {"method": "r²SCAN", "program": "dft", "energy_above_hull_meV_per_atom": 150, "magnetic_order": "antiferromagnetic"}, "notes_on_the_results": {"notes": ["The plasma frequency is 2.08 eV along a, 1.52 along b and 1.46 along c, with a root mean square of 1.71. On their own k-mesh, these sums have 0.94 states per eV and atom at the Fermi level.", "The resistivity times λ is 18.7 × 10⁻¹⁶ Ω m² along a, 31.7 along b and 37.1 along c, with a harmonic mean of 26.8."]}, "run_times": {"this_property": ["r²SCAN single point with band energies, 8 runs (20 atoms, 240 k-points, spin-polarised): from 40 s (bands at 45 k-points) to 2.3 min (bands at 320 k-points) on 16 vCPUs (AMD EPYC), summing to 13 min.", "BoltzTraP2, band interpolation and Boltzmann transport, 4 runs (20 atoms): from 3 s (30 bands, 45 irreducible k-points) to 9 s (32 bands, 693 irreducible k-points) on 4 vCPUs (AMD EPYC), summing to 21 s.", "Together these used 3.4 vCPU-hours."]}}